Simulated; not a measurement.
{"formula": "Sr4Pd5As5", "space_group": "Cmcm", "property": "Bader charges", "method": {"name": "r²SCAN, with Bader's analysis of the density", "program": "our DFT code", "known_error": "In our tests on over 100 crystals, our DFT code's and VASP's mean charges of an element differed by 0.01 e in the median, and by about 0.3 e at most, in perchlorates, where our DFT code's match a calculation with all the electrons."}, "notes": ["Sites are numbered by element in the order of the structure's list, and are given only where an element's atoms differ by 0.05 e or more.", "A Bader charge is not an oxidation state: in a salt it's usually smaller, and in an alloy it also counts how the atoms share the space.", "Our own script averages the atoms' charges, and gives any maximum of the density on a bond between two like atoms of a non-metal or metalloid to those atoms.", "Electrons between the atoms, as in an electride, count as an atom's unless the density has a maximum there."], "values": {"mean_charges_e": {"Sr": 1.44, "Pd": -0.5, "As": -0.65}, "charges_of_unlike_sites_e": {"Pd1": -0.29, "Pd2": -0.64, "Pd3": -0.63, "Pd4": -0.29, "Pd5": -0.64, "As1": -0.48, "As2": -0.86, "As3": -0.72, "As4": -0.76, "As5": -0.45}, "mean_basin_volumes_Å3": {"Sr": 18.6, "Pd": 22.7, "As": 24.3}}, "structure": {"cell": {"a": 4.339, "b": 32.673, "c": 8.737}, "sites": [["Sr", "8f", 0, 0.1935, -0.0018], ["Sr", "8f", 0, 0.4216, 0.0016], ["Pd", "4a", 0, 0, 0], ["Pd", "4c", 0, 0.1195, 0.25], ["Pd", "4c", 0, 0.2677, 0.25], ["Pd", "4c", 0, 0.5, 0.25], ["Pd", "4c", 0, 0.8809, 0.25], ["As", "4c", 0, 0.0438, 0.25], ["As", "4c", 0, 0.3445, 0.25], ["As", "4c", 0, 0.654, 0.25], ["As", "4c", 0, 0.7314, 0.25], ["As", "4c", 0, 0.9566, 0.25]], "relaxed_in": "r²SCAN", "starting_structure": "a guess, made by putting other elements into another crystal's structure, and relaxing or resizing it with learned potentials"}, "ground_state": {"method": "r²SCAN", "program": "our DFT code", "energy_above_hull_meV_per_atom": 0, "magnetic_order": "none"}, "run_times": {"this_property": ["Our DFT code, r²SCAN single point with Bader charges (28 atoms, 144 k-points): 68 s on 16 vCPUs (Intel Xeon)."]}}